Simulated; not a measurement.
{"reaction": "MoOCl4 + SiH2Cl2 → Mo(SiH2ClO)Cl5", "what": "Addition in the gas: the Si–Cl bond of SiH2Cl2 adds across Mo=O, with Cl going to Mo.", "about": "One reaction of two uncharged molecules in the gas. The first is a precursor for atomic layer or chemical vapour deposition, a fragment of one or the product of its earlier exchanges, and the other a co-reactant, etchant, by-product or radical that it may meet. Such reactions run where doses overlap, and are only analogues of those on a surface. The reaction was listed by rule, so the same pair may react faster in another way, and its molecules may never have been made. Each is taken as a monomer, though some, such as BH3 and many of Al's, dimerise. Formulas show which atoms are joined, and no multiple bonds.", "method": {"program": "PySCF 2.15.1, in Gaussian basis sets with density fitting. Elements beyond Kr have scalar-relativistic core potentials, and lighter ones no relativity.", "search": "The learned potential OrbMol-v2 searched each molecule's shapes, conformers and spins. It sought the path from random guesses with the bonds half made, and by drawing the free molecules together, and followed each saddle down on both sides. Isomers of one complex are taken to interconvert freely.", "structures": "The lowest few forms of each molecule and the lowest path's saddles were relaxed in ωB97X-D3(BJ), in def2-TZVP with def2-SVP on C and H. So were that path's intermediates, and the reactants' complex and the deepest one where the potential binds them by over 34 kJ/mol, in one whole spin. That functional also gave the harmonic vibrations (by finite differences), the dipoles, the Mayer bond orders and the Hirshfeld charges, whose free atoms are spherical, spin-restricted Hartree–Fock ones.", "energies": "Single points on those structures in def2-TZVPD, with no counterpoise correction. ωB97M-V is the main method, and each molecule has the spin that is lowest in it. Open shells are unrestricted, and so is a singlet saddle, pair's complex or molecule with a partly filled d shell, where ωB97X-D3(BJ) finds that lower. Those states were tested for stability only in that functional, from which the others start. The d⁰ molecules of Cr, Ru and Os were tested too, unless a doubt says otherwise, but are taken as open shells only where all four functionals prefer that by 8 kJ/mol or more, since exact exchange favours it. Other singlet molecules are restricted and untested. r²SCAN has no exact exchange, and usually puts barriers too low. Spin–orbit coupling is left out, but for the levels of free O, OH and halogen atoms, which are from separate first-order PBE0 runs in our DFT code.", "CCSD(T)": "On restricted Hartree–Fock orbitals with a frozen core, in def2-TZVPP, plus MP2's change on going to def2-QZVPP. It isn't extrapolated to a complete basis. Transition metals' outer s and p shells, and the d shells of Ga to Br and In to I, are correlated in these valence bases with no counterpoise correction, which overbinds their saddles and complexes (by up to 26 kJ/mol, or 39%, in a few tests in MP2).", "thermal_terms": "Ideal gases at 1 bar, of rigid rotors with unscaled harmonic vibrations, each in one conformer. The entropy of modes under about 100 cm⁻¹ is damped by Grimme's formula. All the methods share these terms.", "rates": "Transition-state theory from the free reactants over each saddle, with Eckart's tunnelling. That is in series with their meeting, as hard spheres 5 Å across, and with the products' parting, by detailed balance with such a meeting (or for a single product, with its falling apart at kT/h). They're forward rates, in the limit of high pressure, with any complex in a steady state. An error of 10 kJ/mol changes one eightfold at 300 °C. The shared entropies' error can be tenfold too, and isn't in the spread."}, "known_errors": ["Against measurements on small molecules, ωB97M-V missed three of our five marks. Its reaction enthalpies are off by 7 kJ/mol on average (8%) in 27 cases with no transition metal, which passed, and by 20 (24%) in 14 with one, which missed. Its 16 rates of abstraction are off threefold on average, which passed. Its 12 other rates are off twentyfold, and their changes between like cases by 106%, which missed. The worst are its only two of transition metals: Ti(NMe2)4 with NH3 is ten million times too slow, for no known reason, and Fe(CO)4 with H2, which changes spin, 20,000 times too fast. Its 20 activation energies are off by 7 kJ/mol (42%), which missed. In that order CCSD(T), which lacks that Ti case, is off by 6%, 16%, elevenfold, eightfold and 21%. Four more cases have no calculated rate. Nearly all the rates are of silanes and germanes, and none is of Mo, W, Ru, Rh or Ir, nor of an exchange between centres, a silylation, an addition to an oxo or a transfer of O.", "In 47 random cases with a rate, most of them small, a separate search from other random starts gave one over ten times higher in 1 (2%), by 300,000 times, and over ten times lower in 2.", "DFT refines only the potential's lowest saddle for a stage, unless that fails. "], "molecules": {"MoOCl4": {"spin": "singlet", "charges_e": ["Mo +0.82"], "dipole_D": 0.01, "symmetry_number": 4}, "SiH2Cl2": {"spin": "singlet", "reacting_bonds": ["Si–Cl 2.04 Å, order 1.18"], "charges_e": ["Si +0.35"], "dipole_D": 1.23, "symmetry_number": 2}, "Mo(SiH2ClO)Cl5": {"spin": "singlet", "reacting_bonds": ["Mo–Cl 2.29 Å, order 1.15", "Si–O 1.69 Å, order 0.88"], "charges_e": ["Mo +0.80", "Si +0.40"], "dipole_D": 1.6, "symmetry_number": 1}}, "the_parted_bond_in_the_product": "Si–Cl 3.78 Å, order 0.00", "reaction_enthalpy_at_298_K_kJ_mol": {"ωB97M-V": 66.3, "PW6B95-D3(BJ)": 39.1, "PBE0-D3(BJ)": 44.2, "r²SCAN-D4": 30.9, "CCSD(T)": 64.9, "range": "35.4 kJ/mol, 72% of their mean size", "signs": "agree"}, "of_which_zero_point_kJ_mol": 3.4, "reaction_entropy_at_298_K_J_mol_K": -157.6, "ωB97M-V_reaction_free_energy_at_1_bar_kJ_mol": {"100 °C": 126.2, "200 °C": 143.5, "300 °C": 160.7, "400 °C": 177.8}, "paths": [{"whole_spin": "singlet", "tries": 192, "path": "The lowest found. A lower one may exist.", "stages": [{"saddle_between": "the reactants' complex and the product, by descents in DFT", "imaginary_mode_cm-1": "138i", "enthalpy_over_the_free_reactants_at_298_K_kJ_mol": {"ωB97M-V": 115.3, "PW6B95-D3(BJ)": 92.8, "PBE0-D3(BJ)": 97.2, "r²SCAN-D4": 90.6, "CCSD(T)": 113.0, "range": "24.7 kJ/mol, 24% of their mean size", "signs": "agree"}, "of_which_zero_point_kJ_mol": 3.8, "entropy_at_298_K_J_mol_K": -179.6, "parting": ["Si–Cl 2.32 Å, order 0.65"], "forming": ["Mo–Cl 2.55 Å, order 0.62", "Si–O 1.87 Å, order 0.60"], "charge_on_the_first_reactants_atoms_e": 0.05, "structure_Å": "Mo 0.00 0.00 0.00; Cl 0.51 2.03 0.86; Cl -2.19 0.63 0.27; Cl -0.85 -1.84 -1.03; Cl 0.42 -1.07 1.89; O 1.47 -0.10 -0.91; Cl -0.36 1.20 -2.22; Si 1.78 0.40 -2.69; H 1.77 1.41 -3.77; H 1.48 -0.95 -3.19; Cl 3.77 0.63 -2.17"}]}], "rates": {"°C": [100, 200, 300, 400], "log10_rate_constant_cm3_per_molecule_and_s": {"ωB97M-V": [-32.0, -28.5, -26.1, -24.4], "PW6B95-D3(BJ)": [-28.8, -26.0, -24.1, -22.7], "PBE0-D3(BJ)": [-29.5, -26.5, -24.5, -23.0], "r²SCAN-D4": [-28.5, -25.7, -23.9, -22.5], "CCSD(T)": [-31.7, -28.2, -25.9, -24.3], "range": [3.5, 2.8, 2.2, 1.9]}, "ωB97M-V_log10_chance_per_collision": [-22.4, -18.9, -16.6, -15.0], "ωB97M-V_limited_at_300_°C_by": "a saddle", "ωB97M-V_tunnelling_factor_at_the_highest_saddle": [1.0, 1.0, 1.0, 1.0]}, "doubts": ["A single product has to lose its energy in collisions, so at a reactor's low pressure the rate can be far lower, or the product may fall apart in another way."], "run_times": ["search over shapes, conformers and spins, with the learned potential OrbMol-v2, 3 runs (5 to 11 atoms): 13 to 43 s each on 4 vCPUs (AMD EPYC, Intel Xeon).", "ωB97X-D3(BJ) relaxations and vibrations, and single points in four functionals, in PySCF (6 atoms): 326 s on 8 vCPUs (AMD EPYC).", "ωB97X-D3(BJ) relaxations and vibrations, and single points in four functionals, in PySCF (5 atoms): 66 s on 4 vCPUs (AMD EPYC).", "ωB97X-D3(BJ) relaxations and vibrations, and single points in four functionals, in PySCF (11 atoms): 2,186 s on 16 vCPUs (AMD EPYC).", "search for a reaction's path, with the learned potential OrbMol-v2, 2 runs (11 atoms): 212 to 217 s each on 16 vCPUs (AMD EPYC, Intel Xeon).", "ωB97X-D3(BJ) saddle search and vibrations, and single points in four functionals, in PySCF (11 atoms): 4,965 s on 16 vCPUs (Intel Xeon).", "CCSD(T) in a triple-zeta basis, and MP2 in that and a quadruple-zeta one, in PySCF, 2 runs (11 atoms): 3,645 to 3,674 s each on 32 vCPUs (AMD EPYC, Intel Xeon).", "CCSD(T) in a triple-zeta basis, and MP2 in that and a quadruple-zeta one, in PySCF (6 atoms): 504 s on 8 vCPUs (AMD EPYC).", "CCSD(T) in a triple-zeta basis, and MP2 in that and a quadruple-zeta one, in PySCF (5 atoms): 63 s on 4 vCPUs (AMD EPYC)."]}